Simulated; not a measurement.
{"formula": "PtZnSi", "space_group": "Pnma", "property": "plasma frequency and Fermi velocity", "method": {"name": "r²SCAN", "program": "The DFT code and BoltzTraP2 26.3.1", "known_error": "In our tests on 28 metals, its plasma frequencies missed the measured ones by 13% in the median and were mostly too high, most of all in the magnets Fe and FeSn, at 1.7 and 2.6 times the measured."}, "notes": ["BoltzTraP2 interpolated the bands from 196 irreducible k-points. The sums over the Fermi surface are at 300 K, without spin–orbit coupling. The plasma frequency is Drude's, unscreened. All electrons are taken to have one mean free path λ, which isn't calculated. Correlations that make electrons heavier are left out."], "caution": "The crystal's structure or ground state is in some doubt; see the notes after the results.", "values": {"plasma_frequency_eV": 4.38, "rms_fermi_velocity_1e5_m_per_s": 6.23, "resistivity_times_mean_free_path_1e-16_ohm_m2": 17.4, "lowest_plasma_frequency_eV": 3.72, "highest_plasma_frequency_eV": 5.43, "resistivity_times_mean_free_path_along_best_axis_1e-16_ohm_m2": 12.4, "resistivity_times_mean_free_path_along_worst_axis_1e-16_ohm_m2": 22.8}, "structure": {"cell": {"a": 8.504, "b": 3.802, "c": 5.863}, "sites": [["Pt", "4c", 0.1088, 0.25, 0.1703], ["Zn", "4c", 0.3958, 0.25, 0.9908], ["Si", "4c", 0.3272, 0.25, 0.4274]], "relaxed_in": "r²SCAN", "starting_structure": "a guess, made by putting other elements into another crystal's structure, and relaxing or resizing it with learned potentials"}, "ground_state": {"method": "r²SCAN", "program": "dft", "energy_above_hull_meV_per_atom": 0, "magnetic_order": "none"}, "notes_on_the_results": {"notes": ["The plasma frequency is 5.43 eV along b, 3.78 along c and 3.72 along a, with a root mean square of 4.38. On their own k-mesh, these sums have 0.30 states per eV and atom at the Fermi level.", "The resistivity times λ is 12.4 × 10⁻¹⁶ Ω m² along b, 21.0 along c and 22.8 along a, with a harmonic mean of 17.4.", "The remaining notes are on the crystal's structure and ground state.", "Learned potentials relaxed some other structures of this formula and put them higher, and DFT didn't calculate them, so one may still be lower."]}, "run_times": {"this_property": ["r²SCAN single point with band energies, 3 runs (12 atoms, 240 k-points): from 10 s (bands at 84 k-points) to 14 s (bands at 320 k-points) on 16 vCPUs (AMD EPYC), summing to 35 s.", "BoltzTraP2, band interpolation and Boltzmann transport, 2 runs (12 atoms, 7 bands): 10 s (196 irreducible k-points) and 12 s (84 irreducible k-points) on 4 vCPUs (AMD EPYC).", "Together these used 11 vCPU-minutes."]}}